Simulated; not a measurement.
{"property": "how strain changes a point defect's energies", "host": "silicon", "formula": "Si", "defect": "Pt on a site of Si paired with an interstitial H", "symbol": "Pt_Si–H_i", "method": "Plane-wave PAW DFT, in a supercell of 256 sites with one k-point away from Γ, Gaussian smearing of 0.01 eV and no symmetry, at 0 K and without vibrations, dispersion or spin–orbit coupling. Each charge starts from its own lowest site, structure and spin, which a search of many sites, rebonded shapes and random moves had found in r²SCAN and HSE06, without strain and with an older build. Other low shapes or spins were tried again here, and any that came lower was taken. HSE06 relaxed the atoms to 0.005 eV/Å without strain, and to 0.01 at each strain of the series. DD-r²SCAN and r²SCAN each moved the atoms again, without strain. Each method has its own lattice and elastic constants, and its cutoff's middle is 510 eV in HSE06, 570 eV in DD-r²SCAN and 570 eV in r²SCAN. DD-r²SCAN is a dielectric-dependent global hybrid on r²SCAN, whose 8.5% of exact exchange is the inverse of r²SCAN's optical permittivity. G₀W₀ gives only the slope of the host's gap, on r²SCAN's orbitals and lattice and among 6×6×6 k-points, and warned that its gap or screening isn't converged. Each relaxed cell was searched for lower electronic states, with an open shell's net spin held. A strained one starts from the unstrained structure and magnetic order, so another form may come lower under strain. Dipoles come from the stress less the perfect supercell's, averaged over the defect's own symmetry. Charged formation energies have Kumagai and Oba's correction, with r²SCAN's static permittivity and its slope in the strain. Their dipoles take the band edge's own slope, in place of the program's estimated offset.", "known_error": "Against measurements, and as a share of their mean size, HSE06 missed the volumes of 12 dopants in Si, Ge, GaAs and diamond by 20% on average, the pressure shifts of 16 levels in Si, Ge, GaAs and InP by 19%, and the traceless dipoles of 6 defects in Si and diamond by 26%, with every clear sign right. Most of those levels' shifts are largely the band's own. No other host was checked, and so no oxide or nitride.", "definitions": "Strain and stress are positive in tension. The conventional cell's a lies along x and its b in the plane of x and y, and tensors are listed as xx, yy, zz, yz, xz and xy. The elastic dipole is minus the formation energy's slope in the strain, with the atoms' chemical potentials fixed. The relaxation volume is that energy's slope in the pressure, where 1 Å³ is 6.24 meV/GPa. It's the crystal's change of volume at a fixed number of sites. An atom's listed neighbours are only its nearest, and may leave out bonds that are over about a tenth longer. A charged defect's values depend on where its electrons go, and have the Fermi level tied to the valence band's top unless they name the conduction band. Where a strain splits either edge, dipoles and slopes take its mean, while the series takes the highest valence state and the lowest conduction one. Under biaxial strain the crystal is a film on the named plane with a free face, and under uniaxial stress a bar along the named direction with free sides, both by linear elasticity. Planes or directions that are alike in HSE06 are listed apart where another method tells them apart. They may be alike only by chance. Otherwise that method's state has less symmetry, or a slight distortion was averaged away in HSE06, and then which of them is singled out is arbitrary. Slopes are for the printed orientation under each equivalent plane or direction. The series takes at each sign the one that lowers the energy most, as if the defect could turn. Each charge is oriented and turned by itself, so the difference of two charges' printed slopes needn't be a level's.", "notes": ["At the charge -1: Another spin lay close in the search, so the spin is uncertain.", "At a biaxial strain of +1% in HSE06, the charge 0 may have changed its form, as an atom moved 0.37 Å.", "At a biaxial strain of +2% in HSE06, the charge 0 may have changed its form, as an atom moved 0.83 Å and its energy is 19 meV lower than the stresses account for.", "At a uniaxial strain of +1% in HSE06, the charge -1 may have changed its form, as an atom moved 0.28 Å and its energy is 17 meV lower than the stresses account for."], "host_crystal": {"space_group": "Fd-3m", "a_b_c_Å": {"HSE06": [5.439, 5.439, 5.439], "DD-r²SCAN": [5.438, 5.438, 5.438], "r²SCAN": [5.444, 5.444, 5.444]}, "volume_per_atom_Å3": {"HSE06": 20.11, "DD-r²SCAN": 20.1, "r²SCAN": 20.17}, "bulk_modulus_GPa": {"HSE06": 98, "DD-r²SCAN": 99, "r²SCAN": 97}, "elastic_constants_in_HSE06_GPa": {"C11": 169, "C12": 63, "C44": 81}, "band_gap_eV": {"HSE06": 1.14, "DD-r²SCAN": 1.13, "r²SCAN": 0.77}, "gap_under_pressure_meV_per_GPa": {"HSE06": -17.8, "DD-r²SCAN": -17.0, "r²SCAN": -17.7, "G₀W₀": -15.4}, "dipole_to_add_per_unit_charge_for_the_conduction_band_in_HSE06_eV": [-1.7, -1.7, -1.7, 0.0, 0.0, 0.0]}, "states": [{"charge": 1, "net_spin_μB": 0, "structure_in_HSE06": {"point_group_within_0.04_Å": "m", "in_words": "One Pt has 1 H at 1.66 Å and 4 Si at 2.35 to 2.41 Å, and lies 0.18 Å from a site of Si, which in the perfect crystal has 4 neighbours at a mean 2.35 Å. One H lies between the sites, with 1 Pt at 1.66 Å and 1 Si at 1.80 Å.", "nearest_atoms_Å": ["Pt 0.27 -0.56 0.56", "H -0.27 0.56 -0.56", "Si 1.45 0.93 -0.93", "Si 1.36 -2.03 2.03", "Si -1.23 0.71 1.95", "Si -1.23 -1.95 -0.71"]}, "elastic_dipole_eV": {"HSE06": [-4.1, 2.9, 2.9, -6.9, 0.0, 0.0], "DD-r²SCAN": [-3.9, 3.0, 3.0, -6.7, 0.2, -0.2], "r²SCAN": [-3.3, 2.9, 2.9, -6.3, 0.5, -0.5]}, "relaxation_volume_Å3": {"HSE06": 0.9, "DD-r²SCAN": 1.1, "r²SCAN": 1.3}, "relaxation_volume_with_the_Fermi_level_at_the_conduction_band_Å3": {"HSE06": -1.9, "DD-r²SCAN": -1.6, "r²SCAN": -1.5}, "slopes_of_the_formation_energy": {"meV_per_%_of_biaxial_strain": {"(0 0 1), (0 1 0)": {"HSE06": 34, "DD-r²SCAN": 31, "r²SCAN": 26}, "(1 0 0)": {"HSE06": -89, "DD-r²SCAN": -88, "r²SCAN": -82}}, "meV_per_%_of_strain_under_uniaxial_stress": {"[1 1 0], [1 0 -1]": {"HSE06": 16, "DD-r²SCAN": 17, "r²SCAN": 17}, "[1 -1 0], [1 0 1]": {"HSE06": 16, "DD-r²SCAN": 12, "r²SCAN": 7}, "[0 1 1]": {"HSE06": 32, "DD-r²SCAN": 30, "r²SCAN": 28}, "[0 1 -1]": {"HSE06": -115, "DD-r²SCAN": -112, "r²SCAN": -105}}}}, {"charge": 0, "net_spin_μB": 1, "structure_in_HSE06": {"point_group_within_0.04_Å": "m", "in_words": "One H lies between the sites, with 1 Pt at 1.61 Å. One Pt has 1 H at 1.61 Å and 4 Si at 2.37 to 2.38 Å, and lies on a site of Si, which in the perfect crystal has 4 neighbours at a mean 2.35 Å. The largest moments, in μB, are 0.21 on Pt, 0.14 on Si and 0.13 on Si.", "nearest_atoms_Å": ["H -0.42 -0.54 0.42", "Pt 0.42 0.54 -0.42", "Si -1.06 -0.69 -1.80", "Si 1.81 -0.69 1.06", "Si -0.91 1.98 0.90", "Si 1.73 2.04 -1.73"]}, "Bader_charges_and_volumes_in_HSE06": "H -0.11 e and 4.9 Å³; Pt -1.53 e and 27.9 Å³", "elastic_dipole_eV": {"HSE06": [1.0, 0.1, 1.0, -3.6, 2.5, 3.6], "DD-r²SCAN": [1.1, 0.1, 1.1, -3.6, 2.5, 3.6], "r²SCAN": [1.3, -0.1, 1.3, -3.4, 2.3, 3.4]}, "relaxation_volume_Å3": {"HSE06": 1.1, "DD-r²SCAN": 1.3, "r²SCAN": 1.4}, "slopes_of_the_formation_energy": {"meV_per_%_of_biaxial_strain": {"(0 0 1), (1 0 0)": {"HSE06": -3, "DD-r²SCAN": -4, "r²SCAN": -3}, "(0 1 0)": {"HSE06": -20, "DD-r²SCAN": -22, "r²SCAN": -26}}, "meV_per_%_of_strain_under_uniaxial_stress": {"[1 1 0], [0 1 -1]": {"HSE06": -40, "DD-r²SCAN": -40, "r²SCAN": -37}, "[1 -1 0], [0 1 1]": {"HSE06": 37, "DD-r²SCAN": 36, "r²SCAN": 35}, "[1 0 -1]": {"HSE06": 17, "DD-r²SCAN": 16, "r²SCAN": 12}, "[1 0 1]": {"HSE06": -36, "DD-r²SCAN": -37, "r²SCAN": -37}}}}, {"charge": -1, "net_spin_μB": 0, "structure_in_HSE06": {"point_group_within_0.04_Å": "1", "in_words": "One Pt has 1 H at 1.61 Å and 4 Si at 2.33 to 2.38 Å, and lies 0.18 Å from a site of Si, which in the perfect crystal has 4 neighbours at a mean 2.35 Å. One H lies between the sites, with 1 Pt at 1.61 Å.", "nearest_atoms_Å": ["Pt -0.50 -0.48 -0.41", "H 0.50 0.48 0.41", "Si 0.57 -1.91 1.09", "Si -1.94 0.63 1.05", "Si 0.77 0.85 -1.89", "Si -1.94 -1.87 -1.70"]}, "Bader_charges_and_volumes_in_HSE06": "Pt -1.63 e and 27.8 Å³; H -0.12 e and 4.8 Å³", "elastic_dipole_eV": {"HSE06": [-2.2, -1.9, 5.1, -3.3, -1.9, 5.9], "DD-r²SCAN": [-2.5, 0.0, 3.7, -6.1, 1.6, 4.9], "r²SCAN": [-1.9, -1.5, 5.0, -3.2, -1.8, 5.7]}, "relaxation_volume_Å3": {"HSE06": 0.6, "DD-r²SCAN": 0.7, "r²SCAN": 0.9}, "relaxation_volume_with_the_Fermi_level_at_the_conduction_band_Å3": {"HSE06": 3.4, "DD-r²SCAN": 3.4, "r²SCAN": 3.7}, "slopes_of_the_formation_energy": {"meV_per_%_of_biaxial_strain": {"(0 0 1)": {"HSE06": 78, "DD-r²SCAN": 52, "r²SCAN": 71}, "(0 1 0)": {"HSE06": -43, "DD-r²SCAN": -12, "r²SCAN": -42}, "(1 0 0)": {"HSE06": -48, "DD-r²SCAN": -55, "r²SCAN": -49}}, "meV_per_%_of_strain_under_uniaxial_stress": {"[1 1 0]": {"HSE06": -27, "DD-r²SCAN": -28, "r²SCAN": -27}, "[1 -1 0]": {"HSE06": 100, "DD-r²SCAN": 76, "r²SCAN": 94}, "[1 0 -1]": {"HSE06": -40, "DD-r²SCAN": 11, "r²SCAN": -39}, "[0 1 1]": {"HSE06": 13, "DD-r²SCAN": 39, "r²SCAN": 12}, "[1 0 1]": {"HSE06": 0, "DD-r²SCAN": -22, "r²SCAN": 0}, "[0 1 -1]": {"HSE06": -58, "DD-r²SCAN": -91, "r²SCAN": -57}}}}], "levels": [{"transition": "(+1/0)", "above_the_valence_band_eV": {"HSE06": 0.34, "DD-r²SCAN": 0.31, "r²SCAN": 0.17}, "growth_of_its_distance_from_the_valence_band_meV_per_GPa": {"HSE06": 1, "DD-r²SCAN": 1, "r²SCAN": 0}, "growth_of_its_distance_from_the_conduction_band_meV_per_GPa": {"HSE06": -19, "DD-r²SCAN": -18, "r²SCAN": -18}}, {"transition": "(0/-1)", "above_the_valence_band_eV": {"HSE06": 0.69, "DD-r²SCAN": 0.71, "r²SCAN": 0.55}, "growth_of_its_distance_from_the_valence_band_meV_per_GPa": {"HSE06": -4, "DD-r²SCAN": -4, "r²SCAN": -3}, "growth_of_its_distance_from_the_conduction_band_meV_per_GPa": {"HSE06": -14, "DD-r²SCAN": -13, "r²SCAN": -14}}], "agreement_of_the_methods": "Each of the defect's volumes and slopes has 3 methods. Of the 28 that aren't close to zero, they differ on the sign of 2 (the uniaxial slope for the charge -1 on [1 0 -1] and the uniaxial slope for the charge -1 on [1 0 1]), and their range is a median 21% of the largest size.", "series_in_HSE06": {"hydrostatic_pressure": {"volume_change_%": [-1.5, 0.0, 1.5], "pressure_GPa": [1.52, 0.0, -1.42], "band_gap_eV": [1.109, 1.136, 1.162], "charge_+1": {"change_in_formation_energy_meV": [9, 0, -9], "the_same_at_the_conduction_band_meV": [-18, 0, 17], "mean_distance_from_Pt_to_its_1_nearest_H_Å": [1.664, 1.664, 1.664], "mean_distance_from_H_to_its_1_nearest_Pt_Å": [1.664, 1.664, 1.664]}, "charge_0": {"change_in_formation_energy_meV": [10, 0, -10], "mean_distance_from_H_to_its_1_nearest_Pt_Å": [1.617, 1.615, 1.614], "mean_distance_from_Pt_to_its_1_nearest_H_Å": [1.617, 1.615, 1.614]}, "charge_-1": {"change_in_formation_energy_meV": [4, 0, -6], "mean_distance_from_Pt_to_its_1_nearest_H_Å": [1.611, 1.61, 1.608], "mean_distance_from_H_to_its_1_nearest_Pt_Å": [1.611, 1.61, 1.608]}, "(+1/0)_above_the_valence_band_eV": [0.342, 0.341, 0.339], "(0/-1)_above_the_valence_band_eV": [0.686, 0.692, 0.697]}, "biaxial_strain_on_(0 0 1)_unless_another_is_named": {"strain_%": [-2.0, -1.0, 0.0, 1.0, 2.0], "stress_GPa": [-3.92, -1.9, 0.0, 1.8, 3.49], "volume_change_per_unit_strain": 1.26, "band_gap_eV": [0.89, 1.015, 1.136, 0.965, 0.8], "rise_of_the_valence_top_beyond_its_mean_slope_meV": [97, 46, 0, 86, 169], "what_spin–orbit_coupling_would_add_to_that_rise_meV": [0, 0, 0, -14, -15], "charge_+1": {"plane": ["(0 0 1)", "(0 0 1)", null, "(1 0 0)", "(1 0 0)"], "change_in_formation_energy_meV": [-38, -4, 0, -6, -20], "the_same_at_the_conduction_band_meV": [-284, -125, 0, -177, -356], "mean_distance_from_Pt_to_its_1_nearest_H_Å": [1.671, 1.669, 1.664, 1.673, 1.681], "mean_distance_from_H_to_its_1_nearest_Pt_Å": [1.671, 1.669, 1.664, 1.673, 1.681]}, "charge_0": {"plane": ["(0 0 1)", "(0 0 1)", null, "(0 1 0)", "(0 1 0)"], "change_in_formation_energy_meV": [-83, -25, 0, -46, -166], "mean_distance_from_H_to_its_1_nearest_Pt_Å": [1.615, 1.614, 1.615, 1.614, 1.658], "mean_distance_from_Pt_to_its_1_nearest_H_Å": [1.615, 1.614, 1.615, 1.614, 1.658]}, "charge_-1": {"plane": ["(0 0 1)", "(0 0 1)", null, "(1 0 0)", "(1 0 0)"], "change_in_formation_energy_meV": [-277, -130, 0, -152, -327], "mean_distance_from_Pt_to_its_1_nearest_H_Å": [1.612, 1.611, 1.61, 1.608, 1.609], "mean_distance_from_H_to_its_1_nearest_Pt_Å": [1.612, 1.611, 1.61, 1.608, 1.609]}, "(+1/0)_above_the_valence_band_eV": [0.296, 0.32, 0.341, 0.301, 0.195], "(0/-1)_above_the_valence_band_eV": [0.499, 0.588, 0.692, 0.586, 0.531]}, "uniaxial_stress_along_[1 1 0]_unless_another_is_named": {"strain_%": [-1.0, 0.0, 1.0], "stress_GPa": [-1.76, 0.0, 1.7], "volume_change_per_unit_strain": 0.59, "band_gap_eV": [1.027, 1.136, 1.048], "rise_of_the_valence_top_beyond_its_mean_slope_meV": [74, 0, 40], "what_spin–orbit_coupling_would_add_to_that_rise_meV": [-13, 0, -5], "charge_+1": {"direction": ["[0 1 1]", null, "[0 1 -1]"], "change_in_formation_energy_meV": [38, 0, -74], "the_same_at_the_conduction_band_meV": [-71, 0, -162], "mean_distance_from_Pt_to_its_1_nearest_H_Å": [1.664, 1.664, 1.672], "mean_distance_from_H_to_its_1_nearest_Pt_Å": [1.664, 1.664, 1.672]}, "charge_0": {"direction": ["[1 -1 0]", null, "[1 1 0]"], "change_in_formation_energy_meV": [-58, 0, -47], "mean_distance_from_H_to_its_1_nearest_Pt_Å": [1.612, 1.615, 1.619], "mean_distance_from_Pt_to_its_1_nearest_H_Å": [1.612, 1.615, 1.619]}, "charge_-1": {"direction": ["[1 -1 0]", null, "[0 1 -1]"], "change_in_formation_energy_meV": [-179, 0, -133], "mean_distance_from_Pt_to_its_1_nearest_H_Å": [1.609, 1.61, 1.612], "mean_distance_from_H_to_its_1_nearest_Pt_Å": [1.609, 1.61, 1.612]}, "(+1/0)_above_the_valence_band_eV": [0.244, 0.341, 0.368], "(0/-1)_above_the_valence_band_eV": [0.572, 0.692, 0.607]}}, "run_times": ["HSE06 relaxation and search for lower states of the perfect supercell, in the DFT code (256 atoms): 48 s on one H200.", "HSE06 relaxation and search for lower states, in the DFT code, 5 runs (257 atoms): 63 to 108 s each on one H100.", "HSE06 relaxations and searches for lower states under strain of the perfect supercell, in the DFT code, 7 runs (256 atoms): 83 to 147 s each on one H200.", "HSE06 relaxations and searches for lower states under strain of the perfect supercell, in the DFT code (256 atoms): 84 s on one H100.", "HSE06 relaxations and searches for lower states under strain, in the DFT code, 3 runs (257 atoms): 443 to 513 s each on one H100.", "r²SCAN relaxation and search for lower states of the perfect supercell, in the DFT code (256 atoms): 229 s on 16 vCPUs (AMD EPYC).", "r²SCAN relaxation, in the DFT code (257 atoms): 291 s on 8 vCPUs (AMD EPYC 9755).", "r²SCAN relaxation, in the DFT code (257 atoms): 279 s on 16 vCPUs (Intel Xeon 6975P-C).", "HSE06 relaxation, in the DFT code, 2 runs (257 atoms): 18 to 25 s each on one H100.", "DD-r²SCAN relaxation and search for lower states of the perfect supercell, in the DFT code (256 atoms): 62 s on one H200.", "DD-r²SCAN relaxation and search for lower states, in the DFT code, 3 runs (257 atoms): 79 to 103 s each on one H100.", "r²SCAN relaxation and search for lower states, in the DFT code, 3 runs (257 atoms): 701 to 1,061 s each on 16 vCPUs (AMD EPYC 9755, Intel Xeon Platinum 8488C)."]}